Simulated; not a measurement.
{"formula": "La6Al2CO", "space_group": "Fm-3m", "property": "plasma frequency and Fermi velocity", "method": {"name": "r²SCAN", "program": "The DFT code and BoltzTraP2 26.3.1", "known_error": "In our tests on 28 metals, its plasma frequencies missed the measured ones by 13% in the median and were mostly too high, most of all in the magnets Fe and FeSn, at 1.7 and 2.6 times the measured."}, "notes": ["BoltzTraP2 interpolated the bands from 195 irreducible k-points. The sums over the Fermi surface are at 300 K, without spin–orbit coupling. The plasma frequency is Drude's, unscreened. All electrons are taken to have one mean free path λ, which isn't calculated. Correlations that make electrons heavier are left out."], "structure": {"cell": {"a": 10.261}, "sites": [["La", "24e", 0.2489, 0, 0], ["Al", "8c", 0.25, 0.25, 0.25], ["C", "4a", 0, 0, 0], ["O", "4b", 0.5, 0.5, 0.5]], "relaxed_in": "r²SCAN", "starting_structure": "a guess, made by putting other elements into another crystal's structure, and relaxing or resizing it with learned potentials"}, "values": {"plasma_frequency_eV": 3.23, "rms_fermi_velocity_1e5_m_per_s": 4.73, "resistivity_times_mean_free_path_1e-16_ohm_m2": 22.6}, "ground_state": {"method": "r²SCAN", "program": "dft", "energy_above_hull_meV_per_atom": 0, "magnetic_order": "none"}, "notes_on_the_results": {"notes": ["On their own k-mesh, these sums have 0.48 states per eV and atom at the Fermi level."]}, "run_times": {"this_property": ["r²SCAN single point with band energies, 2 runs (10 atoms, 6×6×6 k-mesh): 18 s (bands at 20 k-points) and 22 s (bands at 35 k-points) on 4 vCPUs (AMD EPYC).", "r²SCAN single point with band energies, 5 runs (10 atoms, 6×6×6 k-mesh): from 13 s (bands at 84 k-points) to 29 s (bands at 320 k-points) on 16 vCPUs, summing to 97 s.", "BoltzTraP2, band interpolation and Boltzmann transport, 4 runs (10 atoms, 6 bands): from 4 s (20 irreducible k-points) to 6 s (195 irreducible k-points) on 4 vCPUs (AMD EPYC), summing to 19 s.", "Together these used 30 vCPU-minutes."]}}